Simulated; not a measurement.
{"series": "Single impacts of an atom at 25 eV on bare Mo(110), along the normal, aimed at a point 0.1 Å from the highest Mo atom", "what_changes": "the projectile", "about": "These values are gathered from the members' own records, and the series may have further members that aren't given here. A pair of members is compared in the methods that have both. The methods disagree on it if two put it in opposite orders, each by more than any stated margin, and it's otherwise too close to tell if one is within that margin. Signs are counted likewise. A percentage is null where the mean size is within the margin. Agreement between methods doesn't show that they're right.", "quantities": [{"quantity": "the share of its energy that the projectile takes away, in %", "methods_and_checks": [{"for": ["H", "N", "F", "Cl", "Br"], "about": "Each value is from one trajectory of a neutral atom into a slab at rest, by Born–Oppenheimer dynamics in VASP in the functional that is named. It hasn't been checked against measurements. The periodic cells are small, which can change what leaves and the damage. Such cells were tested against much larger ones with Ar, on a learned potential. Where either cell lost an atom off its top, both lost as many in about 70%. The counts of broken bonds differed by 28% of their mean. Bonds are judged by distance."}, {"for": ["He", "Ne", "Ar", "Kr", "Xe"], "about": "Each value is from one trajectory of a neutral atom into a slab at rest, by Born–Oppenheimer dynamics in VASP in the functional that is named. In r²SCAN this method passed our check against measured scattering and trapping of noble gases on Pt and W, which doesn't test damage or sputtering. The periodic cells are small, which can change what leaves and the damage. Such cells were tested against much larger ones with Ar, on a learned potential. Where either cell lost an atom off its top, both lost as many in about 70%. The counts of broken bonds differed by 28% of their mean. Bonds are judged by distance."}], "members": [{"member": "H", "note": "In r²SCAN: The H is reflected, and keeps 24.04 eV (96.2% of its energy). Nothing else leaves within 70 fs. No bond is left broken or new. The share leaves out the H's loss to the metal's electrons, which may well be the larger.", "r²SCAN": 96.2}, {"member": "He", "note": "In r²SCAN: The He is reflected, and keeps 21.53 eV (86.1% of its energy). Nothing else leaves within 100 fs. No bond is left broken or new.", "r²SCAN": 86.1}, {"member": "N", "note": "In r²SCAN: The N is reflected, and keeps 15.95 eV (63.8% of its energy). Nothing else leaves within 274 fs. No bond is left broken or new. Its own record lists a doubt.", "r²SCAN": 63.8}, {"member": "F", "note": "In r²SCAN: The F is reflected, and keeps 11.69 eV (46.8% of its energy). Nothing else leaves within 294 fs. No bond is left broken or new.", "r²SCAN": 46.8}, {"member": "Ne", "note": "In r²SCAN: The Ne is reflected, and keeps 12.19 eV (48.8% of its energy). Nothing else leaves within 297 fs. No bond is left broken or new.", "r²SCAN": 48.8}, {"member": "Cl", "note": "In r²SCAN: The Cl is reflected, and keeps 4.90 eV (19.6% of its energy). Nothing else leaves within 376 fs. No bond is left broken or new.", "r²SCAN": 19.6}, {"member": "Ar", "note": "In r²SCAN: The Ar is reflected, and keeps 6.56 eV (26.2% of its energy). Nothing else leaves within 367 fs. No bond is left broken or new.", "r²SCAN": 26.2}, {"member": "Br", "note": "In r²SCAN: The Br stays, and once relaxed lies 2.1 Å above the host's top, bonded to 3 Mo (2.65 to 2.72 Å). Nothing leaves within 540 fs. Once relaxed, the slab's remaining atoms are within 0.1 Å of their places, and no bond between them is broken or new.", "r²SCAN": 0.0}, {"member": "Kr", "note": "In r²SCAN: The Kr is reflected, and keeps 1.37 eV (5.5% of its energy). Nothing else leaves within 702 fs. No bond is left broken or new. Its own record lists a doubt.", "r²SCAN": 5.5}, {"member": "Xe", "note": "In r²SCAN: The Xe is reflected, and keeps 4.71 eV (18.8% of its energy). Nothing else leaves within 565 fs. No bond is left broken or new. Its own record lists a doubt.", "r²SCAN": 18.8}]}, {"quantity": "the projectile's greatest depth beneath the host's highest atom, in Å", "methods_and_checks": [{"for": ["H", "N", "F", "Cl", "Br"], "about": "Each value is from one trajectory of a neutral atom into a slab at rest, by Born–Oppenheimer dynamics in VASP in the functional that is named. It hasn't been checked against measurements."}, {"for": ["He", "Ne", "Ar", "Kr", "Xe"], "about": "Each value is from one trajectory of a neutral atom into a slab at rest, by Born–Oppenheimer dynamics in VASP in the functional that is named. In r²SCAN this method passed our check against measured scattering and trapping of noble gases on Pt and W, which doesn't test damage or sputtering."}], "members": [{"member": "H", "r²SCAN": -0.77}, {"member": "He", "r²SCAN": -0.94}, {"member": "N", "note": "Its own record lists a doubt.", "r²SCAN": -1.07}, {"member": "F", "r²SCAN": -1.13}, {"member": "Ne", "r²SCAN": -1.24}, {"member": "Cl", "r²SCAN": -1.34}, {"member": "Ar", "r²SCAN": -1.4}, {"member": "Br", "r²SCAN": -1.42}, {"member": "Kr", "note": "Its own record lists a doubt.", "r²SCAN": -1.44}, {"member": "Xe", "note": "Its own record lists a doubt.", "r²SCAN": -1.34}]}, {"quantity": "the greatest kinetic energy of any of the slab's atoms, in eV", "methods_and_checks": [{"for": ["H", "N", "F", "Cl", "Br"], "about": "Each value is from one trajectory of a neutral atom into a slab at rest, by Born–Oppenheimer dynamics in VASP in the functional that is named. It hasn't been checked against measurements."}, {"for": ["He", "Ne", "Ar", "Kr", "Xe"], "about": "Each value is from one trajectory of a neutral atom into a slab at rest, by Born–Oppenheimer dynamics in VASP in the functional that is named. In r²SCAN this method passed our check against measured scattering and trapping of noble gases on Pt and W, which doesn't test damage or sputtering."}], "members": [{"member": "H", "r²SCAN": 1.02}, {"member": "He", "r²SCAN": 3.53}, {"member": "N", "note": "Its own record lists a doubt.", "r²SCAN": 10.08}, {"member": "F", "r²SCAN": 13.35}, {"member": "Ne", "r²SCAN": 12.03}, {"member": "Cl", "r²SCAN": 18.45}, {"member": "Ar", "r²SCAN": 15.97}, {"member": "Br", "r²SCAN": 22.54}, {"member": "Kr", "note": "Its own record lists a doubt.", "r²SCAN": 17.68}, {"member": "Xe", "note": "Its own record lists a doubt.", "r²SCAN": 16.54}]}, {"quantity": "the potential energy at the step with the greatest force on the projectile, in eV", "methods_and_checks": ["Single points in VASP on structures from one r²SCAN trajectory for each member, counted from the slab at rest and the projectile far away. All the methods share those structures, and what an impact leaves is partly chance, so their agreement doesn't make a jump between members a trend. No such energy has been checked against a measurement."], "members": [{"member": "H", "r²SCAN": 24.62, "r²SCAN+rVV10": 24.62, "PBEsol": 24.54, "RPBE": 24.84}, {"member": "He", "r²SCAN": 23.86, "r²SCAN+rVV10": 23.84, "PBEsol": 23.31, "RPBE": 24.1}, {"member": "N", "note": "Its own record lists a doubt.", "r²SCAN": 22.65, "r²SCAN+rVV10": 22.58, "PBEsol": 22.02, "RPBE": 23.25}, {"member": "F", "r²SCAN": 20.87, "r²SCAN+rVV10": 20.77, "PBEsol": 20.06, "RPBE": 21.49}, {"member": "Ne", "r²SCAN": 21.02, "r²SCAN+rVV10": 20.9, "PBEsol": 20.27, "RPBE": 21.46}, {"member": "Cl", "r²SCAN": 18.47, "r²SCAN+rVV10": 18.28, "PBEsol": 17.59, "RPBE": 19.06}, {"member": "Ar", "r²SCAN": 18.76, "r²SCAN+rVV10": 18.57, "PBEsol": 17.81, "RPBE": 19.25}, {"member": "Br", "r²SCAN": 13.61, "r²SCAN+rVV10": 13.38, "PBEsol": 12.74, "RPBE": 14.3}, {"member": "Kr", "note": "Its own record lists a doubt.", "r²SCAN": 14.85, "r²SCAN+rVV10": 14.6, "PBEsol": 13.9, "RPBE": 15.4}, {"member": "Xe", "note": "Its own record lists a doubt.", "r²SCAN": 12.04, "r²SCAN+rVV10": 11.71, "PBEsol": 11.03, "RPBE": 12.59}], "agreement": {"margin": 0.2, "all methods": {"on_each_member's_sign": {"agree": 10, "disagree": 0}, "on_each_pair's_order": {"agree": 43, "disagree": 0, "too_close_to_tell": 2}}, "r²SCAN+rVV10 against r²SCAN": {"on_each_member's_sign": {"agree": 10, "disagree": 0}, "on_each_pair's_order": {"agree": 44, "disagree": 0, "too_close_to_tell": 1}, "mean_difference": -0.15, "mean_absolute_difference_as_percent_of_the_mean_size": 0.8, "mean_absolute_difference_in_changes_between_members_as_percent_of_their_mean_size": 2.4}, "PBEsol against r²SCAN": {"on_each_member's_sign": {"agree": 10, "disagree": 0}, "on_each_pair's_order": {"agree": 44, "disagree": 0, "too_close_to_tell": 1}, "mean_difference": -0.748, "mean_absolute_difference_as_percent_of_the_mean_size": 3.9, "mean_absolute_difference_in_changes_between_members_as_percent_of_their_mean_size": 5.7}, "RPBE against r²SCAN": {"on_each_member's_sign": {"agree": 10, "disagree": 0}, "on_each_pair's_order": {"agree": 43, "disagree": 0, "too_close_to_tell": 2}, "mean_difference": 0.499, "mean_absolute_difference_as_percent_of_the_mean_size": 2.6, "mean_absolute_difference_in_changes_between_members_as_percent_of_their_mean_size": 3.4}}}]}